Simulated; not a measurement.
{"formula": "La2InGe", "space_group": "Amm2", "property": "relaxed structure and formation energy", "method": {"name": "r²SCAN", "program": "dft", "known_error": "On alloys and other crystals with few anions or none in our tests, it missed measured formation enthalpies by 0.05 eV per atom and volumes by 1.5% on average. Its competing phases and elements may have used any of our builds. Put on one zero, their energies agreed within 0.13 meV per atom in nine of ten, but about one magnetic run in fifty ended in another state."}, "notes": ["A learned potential took the relaxation's first steps, and DFT finished it. No distortion of lower symmetry was looked for, except any that an order of spins or orbitals brings, so the crystal may be unstable against one.", "The hull is built from a list of measured and predicted phases of these elements, in the same method. Most of those were relaxed by a learned potential and then loosely by DFT, which in a few left the potential's cell as it was.", "The states at the Fermi level are averaged over about 0.1 eV.", "A label such as La1 counts that element's sites, in the structure's order.", "The formation energy is relative to double hcp La, tetragonal In and diamond Ge.", "Our list of phases has no other structure of this formula, so none was compared.", "r²SCAN can give a metal moments that are too large, or that the real one lacks, and can choose the wrong order."], "caution": "Some of these results are doubtful; see the notes after them.", "structure": {"cell": {"a": 4.343, "b": 4.689, "c": 11.789}, "sites": [["La", "2a", 0, 0, 0], ["La", "2b", 0.5, 0, 0.2834], ["In", "2a", 0, 0, 0.7109], ["Ge", "2b", 0.5, 0, 0.5603]], "relaxed_in": "r²SCAN", "before_relaxation": {"source": "a guess, made by putting other elements into another crystal's structure, and relaxing or resizing it with learned potentials", "space_group": "Amm2", "cell": {"a": 4.321, "b": 4.653, "c": 11.671}, "sites": [["La", "2a", 0, 0, 0], ["La", "2b", 0.5, 0, 0.2807], ["In", "2a", 0, 0, 0.7104], ["Ge", "2b", 0.5, 0, 0.5564]]}}, "values": {"formation_energy_eV_per_atom": -0.804, "energy_above_hull_meV_per_atom": 48, "cohesive_energy_eV_per_atom": 4.34, "band_gap_eV": 0.0, "states_at_fermi_level_per_eV_per_atom": 0.48, "unenhanced_sommerfeld_coefficient_mJ_per_K2_per_mol_of_atoms": 1.12, "density_g_per_cm3": 6.44, "volume_Å3_per_atom": 30.0, "magnetic_order": "ferromagnetic", "kind_of_order_is_decided_in_this_method": false, "net_moment_μB_per_formula_unit": 1.01, "dimensions_of_bonding": 3, "is_polar": true, "nearest_neighbours_Å": {"In–Ge": 2.8, "La–Ge": 3.26}, "neighbours": {"La1": "4 Ge at 3.27 Å, 3 In (1 at 3.41 and 2 at 3.42 Å) and 6 La (2 at 3.98 and 4 at 4.09 Å)", "La2": "3 Ge (1 at 3.26 and 2 at 3.52 Å), 4 In at 3.31 Å and 6 La (2 at 3.98 and 4 at 4.09 Å)", "In": "2 Ge at 2.80 Å (101° apart) and 7 La (4 at 3.31, 1 at 3.41 and 2 at 3.42 Å)", "Ge": "2 In at 2.80 Å (101° apart) and 7 La (1 at 3.26, 4 at 3.27 and 2 at 3.52 Å)"}, "lowest_mixture_of_other_formulas": [{"formula": "La4Ge3", "space_group": "I-43d", "share_of_atoms": 0.583, "formation_energy_eV_per_atom": -0.974, "structure_is_by_analogy": true}, {"formula": "La3In5", "space_group": "Cmcm", "share_of_atoms": 0.333, "formation_energy_eV_per_atom": -0.686, "structure_is_by_analogy": true}, {"formula": "LaIn", "space_group": "I4/mmm", "share_of_atoms": 0.083, "formation_energy_eV_per_atom": -0.66, "structure_is_from": "our own calculations"}], "energy_above_that_mixture_meV_per_atom": 48}, "notes_on_the_results": {"notes": ["The relaxed crystal is itself among the listed phases, one built by analogy with a form of La₂AlGe.", "The magnetic order is undecided, since the lowest states are too close to rank with confidence."]}, "run_times": {"relaxation_and_ground_state": ["The learned potential PET-MAD, first guess at the structure, which DFT may not use (4 atoms): 11 s on 4 vCPUs (Intel Xeon).", "r²SCAN single point, 12 runs: from 11 s (4 atoms, 72 k-points, spin-polarised) to 74 s (8 atoms, 128 k-points, spin-polarised, light settings) on 4 vCPUs, summing to 7.5 min.", "r²SCAN single point, 3 runs (spin-polarised): from 20 s (16 atoms, 80 k-points, light settings) to 30 s (8 atoms, 128 k-points, light settings) on 16 vCPUs, summing to 78 s.", "r²SCAN relaxation, 3 runs (spin-polarised, 5 steps): from 16 s (4 atoms, 336 k-points) to 51 s (4 atoms, 1,760 k-points) on 16 vCPUs, summing to 87 s.", "r²SCAN single point with band energies (4 atoms, 1,760 k-points, bands at 304 k-points, spin-polarised): 31 s on 16 vCPUs (AMD EPYC).", "Together these used 83 vCPU-minutes."]}}